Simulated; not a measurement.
{"film": "amorphous Ga–Zn oxide (Ga:Zn = 1:1)", "defect": "an oxygen vacancy", "series": "Oxygen vacancies in amorphous Ga–Zn oxide (Ga:Zn = 1:1), from site to site", "method": "Plane-wave PAW DFT in our DFT code, at the one k-point (¼, ¼, ¼) and at the film's own fixed lattice. r²SCAN found the structures, with the middle of a smooth cutoff at 330 eV in the searches and then at 540 eV. HSE06, DD-PBE0 and HISS are single points at those structures, at 510 eV. DD-PBE0 has 1/ε∞ = 0.306 of exact exchange, by the film's calculated ε∞, and HISS is a double range-separated hybrid. An even number of electrons was relaxed without spin, and then tested for a lower magnetic state in r²SCAN, but in the hybrids only at saddles with a narrow gap. \"HSE06, relaxed\" is no single point, but has each structure converged again in HSE06. At each charge DFT relaxed starting structures about the site, and for a full shell that stayed there a learned potential proposed more. The lowest form at the site was taken, which needn't be the lowest in the cell. Where hops were searched, it then settled, step by step, into any lower minimum that it reaches with its electrons kept, either over less than 0.2 eV or, if that minimum is no hop away, by a way no higher than its lowest hop. Values are for the settled form unless they say otherwise. A vacancy lies at that O site of the perfect film which is left over when all O are matched to those by the least movement, so it can move while trapped electrons stay on some of the same metals. An ionised one often settles at another site, and its main level then includes that move. Annealing, which wasn't done, would let an ionised one find lower sites and the glass close up further about it, and so raise its levels. A hop moves an O or H by over 1.5 Å to another site, or changes what an H is bonded to. It keeps any trapped electrons at every minimum and saddle on its way, and in r²SCAN has a barrier back of at least 0.15 eV. Its barrier is r²SCAN's highest saddle over the start, with no zero-point energy or correction for images. Where it has several, those within 0.1 eV of that one were tested too, and some lower ones, as where its prefactor is large. Its rate adds the waiting time over any of them that lengthens the wait by a quarter or more in some method. An untested one may still be the slowest. A rate is along that one way, and counts no time in any minimum but the start. A hop's end may fall further. A single hop may be undone, so these aren't the activation energies of diffusion. Climbing-image nudged elastic bands (NEBs) ran towards the likeliest neighbouring minima. A saddle was sought at each hump, and any that converged was relaxed down both sides, until saddles, or NEBs with no hump, joined the two ends, or a few rounds had run. The lowest hops found are given, with each sort of end in turn. Rates are from harmonic transition-state theory with quantum modes and no thermal expansion, times Skodje and Truhlar's tunnelling factor for a parabolic barrier. A prefactor is one saddle's rate divided by exp(−barrier/kT), so it includes the zero-point energy, which the barrier leaves out. Every method's rate has r²SCAN's prefactor, in which any other mode within 15 cm⁻¹ of zero counts as 15. The modes are the whole cell's, at the lower cutoff. Structures and charges are r²SCAN's. In, Ga and Zn count as bonded to O within 2.65, 2.35 and 2.5 Å, and to H within 2.45, 2.2 and 2.25. A bond to O is broken or made if it passes that by 0.15 Å on both sides. Coordinates are in Å from the O, the vacant site, the H or the middle of two H.", "film's_making": "The film is modelled by 8 cubic, periodic and stoichiometric cells of 162 atoms, with no surface and no hydrogen of their own. A learned potential cooled each from a melt, at 10 K/ps from 1,900 to 700 K, at no pressure. r²SCAN relaxed the cells to zero pressure, though a cube keeps a shear stress of about 1 GPa, and aged them: it put a vacancy (neutral, and +2) or a proton at each O, or a hydride beside each metal atom, relaxed, undid that and relaxed again, and kept any form that was over 0.04 eV lower with no O–O or metal–metal bond. A wider search can still find lower ones. A sputtered or ALD film isn't made so, and its structure may differ.", "known_errors": "At 34 sites r²SCAN's search was repeated with twice the effort and another seed. Of their 50 lowest barriers, 37 stayed within 0.05 eV. The rest moved by a median of 24%, and three several-fold, mostly as the defect began in another form. At the full cutoff and with opposite finite differences, 12 hops' r²SCAN prefactors moved by 0.08 of a decade (root mean square; 20%), but the harmonic approximation itself wasn't tested. Converged again in cells eight times as large, in r²SCAN at the lower cutoff, 61 barriers moved by 0.10 eV (root mean square; 12% of their mean), and most where the defect rearranges the film widely. Nine more had saddles whose filled level lay over r²SCAN's conduction edge or within 0.3 eV of it, and at least four of those ionised. Even with their electrons kept at the defect, the nine fell by 25% on average (17% in HSE06 at those structures), and two by over 75%. At the same structures, 31 r²SCAN barriers differed in VASP by 0.05 eV (root mean square; 6%). Against the RPA at the same structures, 36 barriers of defects with H were on average 12% lower in r²SCAN, and 7 to 8% in HSE06 and DD-PBE0, while HISS's scattered by 12%. For 24 of bare vacancies, the root mean square difference was 5% in HSE06 and DD-PBE0, 10% in r²SCAN and 14% in HISS. ", "lab_check": "We found no measured barrier or rate that is known to be this defect's, so these values are unchecked. Models of films' anneals and transistors' drift that were built on like calculations have missed their tests against measurements.", "cell": {"atoms": "Ga36 Zn36 O90", "side_Å": 12.71, "film's_density_g/cm³": 5.17}, "site": "cell 3, site 78 (GaZn2), an O that was chosen at random, apart from its cell's others", "charges": [{"charge": "+2", "start": {"vacant_O_site_in_the_perfect_film,_which_isn't_the_chosen_one": {"its_metals_(and_how_many_O_each_has)": "Ga at 1.82 Å (4 O), Ga at 1.89 Å (5 O), Zn at 1.95 Å (5 O)", "Bader_charge_e": -1.31, "electron's_potential_energy_over_the_mean_at_O_eV": 0.31}}, "search": "20 relaxations at neighbouring places, 68 NEBs and 74 saddles", "hops": [{"hop": "the vacancy moves", "saddles_on_the_way": 1, "film's_change": {"furthest_move": "O by 1.76 Å", "move_over_0.5_Å": "3 O and 1 Ga", "bonds_broken": "1 Ga–O and 2 Zn–O", "bonds_made": "1 Ga–O and 1 Zn–O"}, "saddle": {"its_unstable_mode_moves_most": "Ga", "moving_O's_metals": "Ga at 1.85 Å (4 O), Zn at 1.86 Å (4 O), Zn at 2.08 Å (5 O)", "atoms_within_3.5_Å_of_the_moving_O_xyz": "O 0.00 0.00 0.00; Ga -0.36 1.81 -0.01; Zn 0.52 -1.47 1.00; Zn 1.78 0.07 -1.08; Ga -2.23 -0.11 -1.16; O -1.35 1.41 -1.62; O 1.30 2.34 -0.54; O 1.90 -1.98 -0.58; O -2.06 -1.86 -1.51; O -1.71 2.63 0.84; O -0.28 -3.21 0.51", "imaginary_wavenumber_cm⁻¹": 131}, "end": {"metals_about_the_emptied_site": "Ga2Zn2"}, "end_over_the_start_eV": {"r²SCAN": 0.07, "HSE06": -0.05, "DD-PBE0": -0.1, "HISS": -0.17, "HSE06, relaxed": -0.05}, "barrier_eV": {"r²SCAN": 0.64, "HSE06": 0.61, "DD-PBE0": 0.6, "HISS": 0.59, "HSE06, relaxed": 0.61}, "barrier's_range_across_methods": {"eV": 0.05, "percent_of_their_mean": 9}, "zero-point_change_eV": 0.01, "rates": {"100 °C": {"prefactor_THz": 1.5, "log10_of_the_rate_per_second": {"r²SCAN": 3.5, "HSE06": 3.9, "DD-PBE0": 4.1, "HISS": 4.3, "HSE06, relaxed": 3.9}, "range_in_decades": 0.7}, "250 °C": {"prefactor_THz": 1.7, "log10_of_the_rate_per_second": {"r²SCAN": 6.1, "HSE06": 6.4, "DD-PBE0": 6.5, "HISS": 6.6, "HSE06, relaxed": 6.3}, "range_in_decades": 0.5}, "400 °C": {"prefactor_THz": 1.7, "log10_of_the_rate_per_second": {"r²SCAN": 7.4, "HSE06": 7.7, "DD-PBE0": 7.8, "HISS": 7.9, "HSE06, relaxed": 7.7}, "range_in_decades": 0.4}}}, {"hop": "the vacancy moves", "saddles_on_the_way": 3, "at_the_highest": "a rearrangement on the way", "film's_change": {"furthest_move": "O by 2.93 Å", "move_over_0.5_Å": "4 O, 2 Zn and 2 Ga", "bonds_broken": "3 Ga–O and 5 Zn–O", "bonds_made": "5 Ga–O and 2 Zn–O"}, "saddle": {"its_unstable_mode_moves_most": "O", "moving_O's_metals": "Ga at 1.78 Å (4 O), Zn at 1.84 Å (4 O)", "atoms_within_3.5_Å_of_the_moving_O_xyz": "O 0.00 0.00 0.00; Ga -0.85 0.59 -1.45; Zn 1.77 -0.42 0.24; O -1.95 -1.75 0.72; O -2.55 0.92 -0.65; O 0.39 1.78 -2.12; Ga 1.05 2.59 -0.49; Ga -1.62 -2.18 -0.99; O 2.50 1.48 0.00; O -1.35 -0.95 -2.40; O 1.80 -1.24 2.05; Ga -3.07 -0.29 0.70; O -0.45 3.45 0.12; O 3.06 -1.03 -1.32", "imaginary_wavenumber_cm⁻¹": 142}, "end": {"metals_about_the_emptied_site": "Ga2Zn2"}, "end_over_the_start_eV": {"r²SCAN": 0.93, "HSE06": 0.85, "DD-PBE0": 0.85, "HISS": 0.93, "HSE06, relaxed": 0.85}, "barrier_eV": {"r²SCAN": 1.37, "HSE06": 1.31, "DD-PBE0": 1.32, "HISS": 1.39, "HSE06, relaxed": 1.32}, "barrier's_range_across_methods": {"eV": 0.08, "percent_of_their_mean": 6}, "zero-point_change_eV": -0.02, "rates": {"100 °C": {"prefactor_THz": 84.0, "log10_of_the_rate_per_second": {"r²SCAN": -4.6, "HSE06": -3.8, "DD-PBE0": -3.9, "HISS": -4.8, "HSE06, relaxed": -3.9}, "range_in_decades": 1.0}, "250 °C": {"prefactor_THz": 87.0, "log10_of_the_rate_per_second": {"r²SCAN": 0.7, "HSE06": 1.3, "DD-PBE0": 1.3, "HISS": 0.6, "HSE06, relaxed": 1.3}, "range_in_decades": 0.7}, "400 °C": {"prefactor_THz": 89.0, "log10_of_the_rate_per_second": {"r²SCAN": 3.7, "HSE06": 4.1, "DD-PBE0": 4.1, "HISS": 3.5, "HSE06, relaxed": 4.1}, "range_in_decades": 0.6}}}, {"hop": "the vacancy moves", "saddles_on_the_way": 1, "film's_change": {"furthest_move": "O by 2.20 Å", "move_over_0.5_Å": "5 O, 3 Ga and 3 Zn", "bonds_broken": "1 Ga–O and 4 Zn–O", "bonds_made": "3 Ga–O and 5 Zn–O"}, "saddle": {"its_unstable_mode_moves_most": "Ga", "moving_O's_metals": "Ga at 1.85 Å (4 O), Zn at 1.99 Å (3 O), Zn at 2.22 Å (4 O)", "atoms_within_3.5_Å_of_the_moving_O_xyz": "O 0.00 0.00 0.00; Ga -0.21 -1.20 1.39; Zn 0.26 -1.03 -1.68; Zn 1.81 1.29 -0.05; Ga -1.28 2.24 -0.24; O 0.38 2.50 -0.88; O 1.48 0.25 -2.37; O 1.24 -1.08 2.46; O -1.89 2.03 1.41; O -0.36 -2.98 0.86; O -1.81 -1.04 2.37; Ga 0.68 1.83 -2.72; O -0.28 -2.69 -2.21", "imaginary_wavenumber_cm⁻¹": 112}, "end": {"metals_about_the_emptied_site": "Ga2Zn2"}, "end_over_the_start_eV": {"r²SCAN": 1.34, "HSE06": 1.42, "DD-PBE0": 1.45, "HISS": 1.62, "HSE06, relaxed": 1.42}, "barrier_eV": {"r²SCAN": 1.89, "HSE06": 1.99, "DD-PBE0": 2.04, "HISS": 2.24, "HSE06, relaxed": 2.0}, "barrier's_range_across_methods": {"eV": 0.35, "percent_of_their_mean": 17}, "zero-point_change_eV": -0.07, "rates": {"100 °C": {"prefactor_THz": 160.0, "log10_of_the_rate_per_second": {"r²SCAN": -11.3, "HSE06": -12.7, "DD-PBE0": -13.4, "HISS": -16.1, "HSE06, relaxed": -12.8}, "range_in_decades": 4.8}, "250 °C": {"prefactor_THz": 120.0, "log10_of_the_rate_per_second": {"r²SCAN": -4.1, "HSE06": -5.1, "DD-PBE0": -5.6, "HISS": -7.5, "HSE06, relaxed": -5.2}, "range_in_decades": 3.4}, "400 °C": {"prefactor_THz": 110.0, "log10_of_the_rate_per_second": {"r²SCAN": -0.1, "HSE06": -0.9, "DD-PBE0": -1.3, "HISS": -2.7, "HSE06, relaxed": -0.9}, "range_in_decades": 2.6}}}]}, {"charge": "0", "start": {"vacant_O_site_in_the_perfect_film": {"its_metals_(and_how_many_O_each_has)": "Ga at 1.79 Å (4 O), Zn at 1.90 Å (4 O), Zn at 1.95 Å (4 O)", "Bader_charge_e": -1.29, "electron's_potential_energy_over_the_mean_at_O_eV": 0.56}, "trapped_electrons": {"of_the_highest_filled_level": "Ga with 3 O has 17% (and gains 0.79 e), Zn with 3 O has 12% (and gains 0.29 e), Zn with 3 O has 8% (and gains 0.19 e)", "closest_of_those_metals": "Ga–Zn at 2.62 Å, against 3.21 in the perfect film"}}, "search": "11 relaxations at neighbouring places, 13 NEBs and 13 saddles", "ionising": "It can give electrons to the conduction band. In r²SCAN the lowest such way found has its top 1.66 eV over the start. That is only an upper bound, and has no rate, since the band lies well over its true edge at this k-point. That way is lower than any hop that was found at this charge, so in r²SCAN it would probably ionise first.", "hops": [{"hop": "the vacancy moves", "saddles_on_the_way": 1, "film's_change": {"furthest_move": "O by 2.87 Å", "move_over_0.5_Å": "1 O", "bonds_broken": "1 Ga–O and 1 Zn–O", "bonds_made": "1 Ga–O and 2 Zn–O"}, "saddle": {"its_unstable_mode_moves_most": "O", "moving_O's_metals": "Zn at 2.03 Å (4 O), Ga at 2.05 Å (4 O), Zn at 2.21 Å (4 O), Ga at 2.25 Å (4 O), Zn at 2.28 Å (4 O)", "atoms_within_3.5_Å_of_the_moving_O_xyz": "O 0.00 0.00 0.00; Zn -0.76 0.03 1.88; Ga -1.80 0.55 -0.80; Zn 0.12 -1.43 -1.68; Ga 2.09 0.14 0.81; Zn 0.64 2.16 -0.36; O -0.98 2.05 -1.47; O -2.26 1.21 1.03; O 1.00 -0.07 -2.85; O 2.95 0.20 -0.82; O 2.27 -1.63 1.44; O -2.01 -1.46 2.03; O 1.05 -2.99 -1.10", "imaginary_wavenumber_cm⁻¹": 346}, "end": {"trapped_electrons": {"of_the_highest_filled_level": "Ga with 3 O has 20% (and gains 0.75 e), Zn with 3 O has 16% (and gains 0.35 e), Zn with 4 O has 6% (and gains 0.13 e)", "closest_of_those_metals": "Ga–Zn at 2.53 Å, against 3.11 in the perfect film"}, "metals_about_the_emptied_site": "GaZn2"}, "end_over_the_start_eV": {"r²SCAN": 0.21, "HSE06": 0.21, "DD-PBE0": 0.21, "HISS": 0.26, "HSE06, relaxed": 0.21}, "barrier_eV": {"r²SCAN": 2.12, "HSE06": 2.36, "DD-PBE0": 2.53, "HISS": 2.82, "HSE06, relaxed": 2.36}, "barrier's_range_across_methods": {"eV": 0.7, "percent_of_their_mean": 29}, "zero-point_change_eV": -0.07, "rates": {"100 °C": {"prefactor_THz": 94.0, "log10_of_the_rate_per_second": {"r²SCAN": -14.6, "HSE06": -17.9, "DD-PBE0": -20.2, "HISS": -24.1, "HSE06, relaxed": -17.9}, "range_in_decades": 9.5}, "250 °C": {"prefactor_THz": 71.0, "log10_of_the_rate_per_second": {"r²SCAN": -6.5, "HSE06": -8.9, "DD-PBE0": -10.6, "HISS": -13.3, "HSE06, relaxed": -8.9}, "range_in_decades": 6.8}, "400 °C": {"prefactor_THz": 64.0, "log10_of_the_rate_per_second": {"r²SCAN": -2.0, "HSE06": -3.9, "DD-PBE0": -5.2, "HISS": -7.3, "HSE06, relaxed": -3.9}, "range_in_decades": 5.3}}, "notes": ["At the saddle, in DD-PBE0 and HISS, two electrons are unpaired, though the structure was found without spin."]}]}], "note_on_the_runs": "A run of rough relaxations has up to four, with the time of all and the steps of the longest.", "run_times": ["rough r²SCAN relaxations of a search, in our DFT code, 9 runs (161 atoms): 192 to 1,321 s each on 4 vCPUs (AMD EPYC, Intel Xeon).", "rough r²SCAN bands, with their saddles and descents, in our DFT code, 69 runs (161 atoms): 223 to 5,370 s each on 4 vCPUs (AMD EPYC, Intel Xeon).", "rough r²SCAN bands, with their saddles and descents, in our DFT code, 12 runs (161 atoms): 173 to 964 s each on 8 vCPUs (AMD EPYC, Intel Xeon).", "r²SCAN saddle search and single point, in our DFT code, 5 runs (161 atoms): 13 to 24 s each on one H100.", "single points in HSE06, DD-PBE0, HISS, with the search for lower states, in our DFT code, 8 runs (161 atoms): 35 to 300 s each on one H100.", "HSE06 saddle search and single point, in our DFT code, 4 runs (161 atoms): 23 to 24 s each on one H100.", "r²SCAN relaxation and single point, in our DFT code, 4 runs (161 atoms): 12 to 15 s each on one H100.", "HSE06 relaxation and single point, in our DFT code, 4 runs (161 atoms): 20 to 21 s each on one H100.", "the whole cell's rough r²SCAN force constants, by finite differences, in our DFT code, 6 runs (161 atoms): 144 to 188 s each on one H100."]}